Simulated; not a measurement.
{"reaction": "SiHBr3 + AlH3 → SiH2Br2 + AlH2Br", "what": "Exchange of ligands in the gas: Br on Si changes places with H on the Al of AlH3.", "about": "One reaction of two uncharged molecules in the gas. The first is a precursor for atomic layer or chemical vapour deposition, a fragment of one or the product of its earlier exchanges, and the other a co-reactant, etchant, by-product or radical that it may meet. Such reactions run where doses overlap, and are only analogues of those on a surface. The reaction was listed by rule, so the same pair may react faster in another way, and its molecules may never have been made. Each is taken as a monomer, though some, such as BH3 and many of Al's, dimerise. Formulas show which atoms are joined, and no multiple bonds.", "method": {"program": "PySCF 2.15.1, in Gaussian basis sets with density fitting. Elements beyond Kr have scalar-relativistic core potentials, and lighter ones no relativity.", "search": "The learned potential OrbMol-v2 searched each molecule's shapes, conformers and spins. It sought the path from random guesses with the bonds half made, and by drawing the free molecules together, and followed each saddle down on both sides. Isomers of one complex are taken to interconvert freely.", "structures": "The lowest few forms of each molecule and the lowest path's saddles were relaxed in ωB97X-D3(BJ), in def2-TZVP with def2-SVP on C and H. So were that path's intermediates, and the reactants' complex and the deepest one where the potential binds them by over 34 kJ/mol, in one whole spin. That functional also gave the harmonic vibrations (by finite differences), the dipoles, the Mayer bond orders and the Hirshfeld charges, whose free atoms are spherical, spin-restricted Hartree–Fock ones.", "energies": "Single points on those structures in def2-TZVPD, with no counterpoise correction. ωB97M-V is the main method, and each molecule has the spin that is lowest in it. Open shells are unrestricted, and so is a singlet saddle, pair's complex or molecule with a partly filled d shell, where ωB97X-D3(BJ) finds that lower. Those states were tested for stability only in that functional, from which the others start. The d⁰ molecules of Cr, Ru and Os were tested too, unless a doubt says otherwise, but are taken as open shells only where all four functionals prefer that by 8 kJ/mol or more, since exact exchange favours it. Other singlet molecules are restricted and untested. r²SCAN has no exact exchange, and usually puts barriers too low. Spin–orbit coupling is left out, but for the levels of free O, OH and halogen atoms, which are from separate first-order PBE0 runs in our DFT code.", "CCSD(T)": "On restricted Hartree–Fock orbitals with a frozen core, in def2-TZVPP, plus MP2's change on going to def2-QZVPP. It isn't extrapolated to a complete basis. Transition metals' outer s and p shells, and the d shells of Ga to Br and In to I, are correlated in these valence bases with no counterpoise correction, which overbinds their saddles and complexes (by up to 26 kJ/mol, or 39%, in a few tests in MP2).", "thermal_terms": "Ideal gases at 1 bar, of rigid rotors with unscaled harmonic vibrations, each in one conformer. The entropy of modes under about 100 cm⁻¹ is damped by Grimme's formula. All the methods share these terms.", "rates": "Transition-state theory from the free reactants over each saddle, with Eckart's tunnelling. That is in series with their meeting, as hard spheres 5 Å across, and with the products' parting, by detailed balance with such a meeting (or for a single product, with its falling apart at kT/h). They're forward rates, in the limit of high pressure, with any complex in a steady state. An error of 10 kJ/mol changes one eightfold at 300 °C. The shared entropies' error can be tenfold too, and isn't in the spread."}, "known_errors": ["Against measurements on small molecules, ωB97M-V missed three of our five marks. Its reaction enthalpies are off by 7 kJ/mol on average (8%) in 27 cases with no transition metal, which passed, and by 20 (24%) in 14 with one, which missed. Its 16 rates of abstraction are off threefold on average, which passed. Its 12 other rates are off twentyfold, and their changes between like cases by 106%, which missed. The worst are its only two of transition metals: Ti(NMe2)4 with NH3 is ten million times too slow, for no known reason, and Fe(CO)4 with H2, which changes spin, 20,000 times too fast. Its 20 activation energies are off by 7 kJ/mol (42%), which missed. In that order CCSD(T), which lacks that Ti case, is off by 6%, 16%, elevenfold, eightfold and 21%. Four more cases have no calculated rate. Nearly all the rates are of silanes and germanes, and none is of Mo, W, Ru, Rh or Ir, nor of an exchange between centres, a silylation, an addition to an oxo or a transfer of O.", "In 47 random cases with a rate, most of them small, a separate search from other random starts gave one over ten times higher in 1 (2%), by 300,000 times, and over ten times lower in 2.", "DFT refines only the potential's lowest saddle for a stage, unless that fails. "], "molecules": {"SiHBr3": {"spin": "singlet", "reacting_bonds": ["Si–Br 2.19 Å, order 1.22"], "charges_e": ["Si +0.28"], "dipole_D": 0.7, "symmetry_number": 3}, "AlH3": {"spin": "singlet", "reacting_bonds": ["Al–H 1.59 Å, order 0.95"], "charges_e": ["Al +0.49"], "dipole_D": 0.0, "symmetry_number": 6}, "SiH2Br2": {"spin": "singlet", "reacting_bonds": ["Si–H 1.47 Å, order 0.95"], "charges_e": ["Si +0.30"], "dipole_D": 1.16, "symmetry_number": 2}, "AlH2Br": {"spin": "singlet", "reacting_bonds": ["Al–Br 2.25 Å, order 1.18"], "charges_e": ["Al +0.49"], "dipole_D": 1.27, "symmetry_number": 2}}, "reaction_enthalpy_at_298_K_kJ_mol": {"ωB97M-V": -75.6, "PW6B95-D3(BJ)": -75.9, "PBE0-D3(BJ)": -75.4, "r²SCAN-D4": -78.2, "CCSD(T)": -78.2, "range": "2.8 kJ/mol, 4% of their mean size", "signs": "agree"}, "of_which_zero_point_kJ_mol": 6.9, "reaction_entropy_at_298_K_J_mol_K": 19.5, "ωB97M-V_reaction_free_energy_at_1_bar_kJ_mol": {"100 °C": -83.0, "200 °C": -85.2, "300 °C": -87.3, "400 °C": -89.4}, "paths": [{"whole_spin": "singlet", "tries": 192, "path": "The lowest found. A lower one may exist.", "stages": [{"saddle_between": "the reactants' complex and the products' complex, by descents in DFT", "imaginary_mode_cm-1": "193i", "enthalpy_over_the_free_reactants_at_298_K_kJ_mol": {"ωB97M-V": 7.0, "PW6B95-D3(BJ)": -6.1, "PBE0-D3(BJ)": -8.2, "r²SCAN-D4": -7.1, "CCSD(T)": 8.1, "range": "16.3 kJ/mol, of values near zero", "signs": "differ"}, "of_which_zero_point_kJ_mol": 11.1, "entropy_at_298_K_J_mol_K": -147.8, "parting": ["Si–Br 2.56 Å, order 0.60", "Al–H 1.71 Å, order 0.37"], "forming": ["Si–H 1.62 Å, order 0.55", "Al–Br 2.38 Å, order 0.72"], "other_bonds_between_the_two": ["Si–Al 2.93 Å, order 0.18"], "charge_on_the_first_reactants_atoms_e": 0.01, "structure_Å": "Br 0.00 0.00 0.00; Si -2.18 0.32 0.43; H -2.67 -0.74 -0.48; Br -2.48 -0.14 2.55; Br -1.64 2.82 0.52; Al -4.01 2.61 0.47; H -4.59 3.12 -0.91; H -4.65 2.72 1.89; H -3.65 0.96 0.20"}], "lowest_complexes_found": [{"what": "the products' complex", "enthalpy_over_the_free_reactants_at_298_K_kJ_mol": {"ωB97M-V": -110.7, "PW6B95-D3(BJ)": -115.1, "PBE0-D3(BJ)": -114.5, "r²SCAN-D4": -112.4, "range": "4.4 kJ/mol, 4% of their mean size", "signs": "agree"}, "entropy_at_298_K_J_mol_K": -130.3, "parting": ["Si–Br 3.41 Å, order 0.09", "Al–H 3.26 Å, order 0.00"], "forming": ["Si–H 1.47 Å, order 0.94", "Al–Br 2.30 Å, order 1.00"], "other_bonds_between_the_two": ["Br–Al 2.63 Å, order 0.38"], "charge_on_the_first_reactants_atoms_e": 0.04}]}], "rates": {"°C": [100, 200, 300, 400], "log10_rate_constant_cm3_per_molecule_and_s": {"ωB97M-V": [-15.1, -14.8, -14.6, -14.4], "PW6B95-D3(BJ)": [-13.3, -13.4, -13.4, -13.4], "PBE0-D3(BJ)": [-13.0, -13.1, -13.2, -13.2], "r²SCAN-D4": [-13.2, -13.3, -13.3, -13.3], "CCSD(T)": [-15.3, -14.9, -14.7, -14.5], "range": [2.3, 1.8, 1.5, 1.3]}, "ωB97M-V_log10_chance_per_collision": [-5.8, -5.5, -5.3, -5.1], "ωB97M-V_limited_at_300_°C_by": "a saddle", "ωB97M-V_tunnelling_factor_at_the_highest_saddle": [1.0, 1.0, 1.0, 1.0]}, "doubts": ["Some of these results are doubtful; see the notes after them."], "notes_on_the_results": {"doubts": ["Its highest saddle lies below the free reactants in electronic energy, where transition-state theory overstates the rate. No barrier was sought on the way into the complex before it."]}, "run_times": ["search over shapes, conformers and spins, with the learned potential OrbMol-v2, 4 runs (4 to 5 atoms): 11 to 17 s each on 4 vCPUs (AMD EPYC, Intel Xeon).", "ωB97X-D3(BJ) relaxations and vibrations, and single points in four functionals, in PySCF (5 atoms): 151 s on 8 vCPUs (Intel Xeon).", "ωB97X-D3(BJ) relaxations and vibrations, and single points in four functionals, in PySCF, 3 runs (4 to 5 atoms): 15 to 232 s each on 4 vCPUs (AMD EPYC, Intel Xeon).", "search for a reaction's path, with the learned potential OrbMol-v2, 2 runs (9 atoms): 157 to 306 s each on 16 vCPUs (AMD EPYC).", "ωB97X-D3(BJ) saddle search and vibrations, and single points in four functionals, in PySCF (9 atoms): 1,613 s on 8 vCPUs (AMD EPYC).", "ωB97X-D3(BJ) relaxation of a complex, its vibrations, and single points in four functionals, in PySCF (9 atoms): 535 s on 8 vCPUs (AMD EPYC).", "CCSD(T) in a triple-zeta basis, and MP2 in that and a quadruple-zeta one, in PySCF (9 atoms): 742 s on 16 vCPUs (AMD EPYC).", "CCSD(T) in a triple-zeta basis, and MP2 in that and a quadruple-zeta one, in PySCF, 2 runs (5 atoms): 115 to 291 s each on 8 vCPUs (AMD EPYC).", "CCSD(T) in a triple-zeta basis, and MP2 in that and a quadruple-zeta one, in PySCF, 2 runs (4 atoms): 7 to 25 s each on 4 vCPUs (AMD EPYC)."]}